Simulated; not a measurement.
{"series": "Ru clusters on bare ZrN(100)", "what_changes": "the number of atoms", "about": "These values are gathered from the members' own records, and the series may have further members that aren't given here. A pair of members is compared in the methods that have both. The methods disagree on it if two put it in opposite orders, each by more than any stated margin, and it's otherwise too close to tell if one is within that margin. Signs are counted likewise. A percentage is null where the mean size is within the margin. Agreement between methods doesn't show that they're right.", "quantities": [{"quantity": "heaped less flat, for the whole cluster (positive if flat is lower), in eV", "methods_and_checks": ["Slab DFT in our DFT code, on the lowest flat and heaped clusters that a search with learned potentials and DFT found. Each semilocal method relaxed those, and any hybrid's or VASP's values are single points. A positive binding is a gain. One that breaks or much stretches a bond of the slab counts as reacted, and is used only where no other was found, or where most clusters react. A cluster is heaped if an atom sits on top of others, or stands over 1.2 Å above one and clearly further from the slab, so an upright one counts. Any other is called flat, and can be tilted, puckered or even three-dimensional. Either may be a saddle. This method missed our own marks against measurements. In r²SCAN+rVV10, dimers' binding on metals had a median error of 47% (0.09 eV; always guessing the measured median gives 34%), too strong in 6 of 14, with the right sign in 10 of 11 changes over 0.1 eV. Lone atoms' binding, nearly all on metals, had a median error of 26% (0.53 eV; always guessing the measured median gives 15%), too strong in 21 of 26, with the right sign in 48 of 62 changes over 0.1 eV. Whether the flat cluster of six is the lower gave the observed wetting in 50 of 59 pairs, and wrongly said 'wets' in 9 and 'does not wet' in 0, while guessing that metals alone are wetted gets 50. No nitride, silica or passivated face was among these. The search can miss a form's lowest cluster, and the slab, its mesh or a sheet's cell can be too small. A search of twice the effort from another seed, on 25 random pairs whose surface mostly stays intact, ended over 0.1 eV lower for 8 of 129 structures and as much higher for 1 (by at most 1.2 eV, or 11% of that one's binding against free atoms). It found 6 forms that the first hadn't, and missed 3. With a denser mesh (and a metal one layer thicker) or a wider sheet, the binding per atom of 12 clusters of four against free atoms moved by at most 0.09 eV (2%). Heaped less flat moved by at most 0.11 eV (10% of its mean size), but for one case whose new search missed the lowest heap, by 2.0 eV."], "members": [{"member": "2 atoms", "note": "Its own record lists doubts.", "r²SCAN+rVV10": 2.1, "RPBE": 1.68, "PBEsol": 2.5}, {"member": "3 atoms", "note": "Its own record lists doubts.", "r²SCAN+rVV10": 0.9, "RPBE": 0.64, "PBEsol": 1.13}, {"member": "4 atoms", "note": "Its own record lists doubts.", "r²SCAN+rVV10": 0.08, "RPBE": -0.03, "PBEsol": 0.01}, {"member": "5 atoms", "note": "Its own record lists doubts.", "r²SCAN+rVV10": -0.93, "RPBE": -1.02, "PBEsol": -1.34}, {"member": "6 atoms", "note": "Its flat form's atoms differ in height by 1.1 Å, so that form isn't a level layer. Its own record lists doubts.", "r²SCAN+rVV10": -1.01, "RPBE": -0.97, "PBEsol": -1.07}], "agreement": {"margin": 0.05, "all methods": {"on_each_member's_sign": {"agree": 4, "disagree": 0, "too_close_to_tell": 1}, "on_each_pair's_order": {"agree": 9, "disagree": 1}}, "RPBE against r²SCAN+rVV10": {"on_each_member's_sign": {"agree": 4, "disagree": 0, "too_close_to_tell": 1}, "on_each_pair's_order": {"agree": 9, "disagree": 0, "too_close_to_tell": 1}, "mean_difference": -0.168, "mean_absolute_difference_as_percent_of_the_mean_size": 18.3, "mean_absolute_difference_in_changes_between_members_as_percent_of_their_mean_size": 13.5}, "PBEsol against r²SCAN+rVV10": {"on_each_member's_sign": {"agree": 4, "disagree": 0, "too_close_to_tell": 1}, "on_each_pair's_order": {"agree": 9, "disagree": 1}, "mean_difference": 0.018, "mean_absolute_difference_as_percent_of_the_mean_size": 23.3, "mean_absolute_difference_in_changes_between_members_as_percent_of_their_mean_size": 23.9}}}, {"quantity": "binding of the last atom, against a lone adatom, in eV", "methods_and_checks": ["Slab DFT in our DFT code, on the lowest flat and heaped clusters that a search with learned potentials and DFT found. Each semilocal method relaxed those, and any hybrid's or VASP's values are single points. A positive binding is a gain. One that breaks or much stretches a bond of the slab counts as reacted, and is used only where no other was found, or where most clusters react. A cluster is heaped if an atom sits on top of others, or stands over 1.2 Å above one and clearly further from the slab, so an upright one counts. Any other is called flat, and can be tilted, puckered or even three-dimensional. Either may be a saddle. This method missed our own marks against measurements. In r²SCAN+rVV10, dimers' binding on metals had a median error of 47% (0.09 eV; always guessing the measured median gives 34%), too strong in 6 of 14, with the right sign in 10 of 11 changes over 0.1 eV. Lone atoms' binding, nearly all on metals, had a median error of 26% (0.53 eV; always guessing the measured median gives 15%), too strong in 21 of 26, with the right sign in 48 of 62 changes over 0.1 eV. Whether the flat cluster of six is the lower gave the observed wetting in 50 of 59 pairs, and wrongly said 'wets' in 9 and 'does not wet' in 0, while guessing that metals alone are wetted gets 50. No nitride, silica or passivated face was among these. The search can miss a form's lowest cluster, and the slab, its mesh or a sheet's cell can be too small. A search of twice the effort from another seed, on 25 random pairs whose surface mostly stays intact, ended over 0.1 eV lower for 8 of 129 structures and as much higher for 1 (by at most 1.2 eV, or 11% of that one's binding against free atoms). It found 6 forms that the first hadn't, and missed 3. With a denser mesh (and a metal one layer thicker) or a wider sheet, the binding per atom of 12 clusters of four against free atoms moved by at most 0.09 eV (2%). Heaped less flat moved by at most 0.11 eV (10% of its mean size), but for one case whose new search missed the lowest heap, by 2.0 eV."], "members": [{"member": "2 atoms", "note": "Its own record lists doubts.", "r²SCAN+rVV10": 0.64, "RPBE": 0.53, "PBEsol": 0.71}, {"member": "3 atoms", "note": "Its own record lists doubts.", "r²SCAN+rVV10": 0.76, "RPBE": 0.7, "PBEsol": 0.91}, {"member": "4 atoms", "note": "Its own record lists doubts.", "r²SCAN+rVV10": 0.55, "RPBE": 0.49, "PBEsol": 0.52}, {"member": "5 atoms", "note": "Its own record lists doubts.", "r²SCAN+rVV10": 1.59, "RPBE": 1.54, "PBEsol": 1.93}, {"member": "6 atoms", "note": "Its flat form's atoms differ in height by 1.1 Å, so that form isn't a level layer. Its own record lists doubts.", "r²SCAN+rVV10": 0.47, "RPBE": 0.42, "PBEsol": 0.64}], "agreement": {"margin": 0.05, "all methods": {"on_each_member's_sign": {"agree": 5, "disagree": 0}, "on_each_pair's_order": {"agree": 8, "disagree": 1, "too_close_to_tell": 1}}, "RPBE against r²SCAN+rVV10": {"on_each_member's_sign": {"agree": 5, "disagree": 0}, "on_each_pair's_order": {"agree": 9, "disagree": 0, "too_close_to_tell": 1}, "mean_difference": -0.066, "mean_absolute_difference_as_percent_of_the_mean_size": 8.2, "mean_absolute_difference_in_changes_between_members_as_percent_of_their_mean_size": 5.3}, "PBEsol against r²SCAN+rVV10": {"on_each_member's_sign": {"agree": 5, "disagree": 0}, "on_each_pair's_order": {"agree": 9, "disagree": 1}, "mean_difference": 0.14, "mean_absolute_difference_as_percent_of_the_mean_size": 19.0, "mean_absolute_difference_in_changes_between_members_as_percent_of_their_mean_size": 34.3}}}, {"quantity": "energy per atom over the bulk metal, in eV", "methods_and_checks": ["Slab DFT in our DFT code, on the lowest flat and heaped clusters that a search with learned potentials and DFT found. Each semilocal method relaxed those, and any hybrid's or VASP's values are single points. A positive binding is a gain. One that breaks or much stretches a bond of the slab counts as reacted, and is used only where no other was found, or where most clusters react. A cluster is heaped if an atom sits on top of others, or stands over 1.2 Å above one and clearly further from the slab, so an upright one counts. Any other is called flat, and can be tilted, puckered or even three-dimensional. Either may be a saddle. This method missed our own marks against measurements. In r²SCAN+rVV10, dimers' binding on metals had a median error of 47% (0.09 eV; always guessing the measured median gives 34%), too strong in 6 of 14, with the right sign in 10 of 11 changes over 0.1 eV. Lone atoms' binding, nearly all on metals, had a median error of 26% (0.53 eV; always guessing the measured median gives 15%), too strong in 21 of 26, with the right sign in 48 of 62 changes over 0.1 eV. Whether the flat cluster of six is the lower gave the observed wetting in 50 of 59 pairs, and wrongly said 'wets' in 9 and 'does not wet' in 0, while guessing that metals alone are wetted gets 50. No nitride, silica or passivated face was among these. The search can miss a form's lowest cluster, and the slab, its mesh or a sheet's cell can be too small. A search of twice the effort from another seed, on 25 random pairs whose surface mostly stays intact, ended over 0.1 eV lower for 8 of 129 structures and as much higher for 1 (by at most 1.2 eV, or 11% of that one's binding against free atoms). It found 6 forms that the first hadn't, and missed 3. With a denser mesh (and a metal one layer thicker) or a wider sheet, the binding per atom of 12 clusters of four against free atoms moved by at most 0.09 eV (2%). Heaped less flat moved by at most 0.11 eV (10% of its mean size), but for one case whose new search missed the lowest heap, by 2.0 eV."], "members": [{"member": "2 atoms", "note": "Its own record lists doubts.", "r²SCAN+rVV10": 1.81, "RPBE": 1.73, "PBEsol": 2.04}, {"member": "3 atoms", "note": "Its own record lists doubts.", "r²SCAN+rVV10": 1.67, "RPBE": 1.59, "PBEsol": 1.86}, {"member": "4 atoms", "note": "Its own record lists doubts.", "r²SCAN+rVV10": 1.65, "RPBE": 1.57, "PBEsol": 1.86}, {"member": "5 atoms", "note": "Its own record lists doubts.", "r²SCAN+rVV10": 1.43, "RPBE": 1.34, "PBEsol": 1.59}, {"member": "6 atoms", "note": "Its flat form's atoms differ in height by 1.1 Å, so that form isn't a level layer. Its own record lists doubts.", "r²SCAN+rVV10": 1.47, "RPBE": 1.38, "PBEsol": 1.61}], "agreement": {"margin": 0.04, "all methods": {"on_each_member's_sign": {"agree": 5, "disagree": 0}, "on_each_pair's_order": {"agree": 8, "disagree": 0, "too_close_to_tell": 2}}, "RPBE against r²SCAN+rVV10": {"on_each_member's_sign": {"agree": 5, "disagree": 0}, "on_each_pair's_order": {"agree": 8, "disagree": 0, "too_close_to_tell": 2}, "mean_difference": -0.084, "mean_absolute_difference_as_percent_of_the_mean_size": 5.2, "mean_absolute_difference_in_changes_between_members_as_percent_of_their_mean_size": 3.1}, "PBEsol against r²SCAN+rVV10": {"on_each_member's_sign": {"agree": 5, "disagree": 0}, "on_each_pair's_order": {"agree": 8, "disagree": 0, "too_close_to_tell": 2}, "mean_difference": 0.186, "mean_absolute_difference_as_percent_of_the_mean_size": 11.6, "mean_absolute_difference_in_changes_between_members_as_percent_of_their_mean_size": 24.0}}}]}